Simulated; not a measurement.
{"formula": "FrPt2Te3", "space_group": "R-3m", "property": "electric field gradients and quadrupole couplings", "method": {"name": "r²SCAN+rVV10", "program": "dft", "known_error": "In our tests on 74 crystals, 83 quadrupole couplings of various elements lay typically 10% from the measured ones, and within 25% four times in five, though small ones can be far off."}, "notes": ["The gradients are for atoms at rest. Vzz is the tensor's principal value of largest size. A site's number counts its element's sites in the structure's order.", "Spin–orbit coupling is left out, which can move the gradients at and beside Pt and Te. In our tests it moved some heavy elements' by next to nothing, and Bi's in Bi₂Se₃ by over half.", "We haven't compared a gradient at Fr with measurement, so the known error doesn't cover it.", "The remaining notes are on the crystal's structure and ground state.", "Nearly all the compounds of Fr from which the hull is built are copies of like elements' compounds, so a missing competing phase is likelier than usual.", "Without spin–orbit coupling, a narrow gap in r²SCAN+rVV10 of a compound of Sb, Te, Hg or Tl can be too wide as well as too narrow.", "With spin–orbit coupling a gap in r²SCAN+rVV10 is usually too narrow, so it needn't be nearer the real one than the gap without."], "caution": "Some of these results are doubtful; see the notes after them.", "values": {"sites": {"Fr": {"Vzz_1e21_V_per_m2": -11.4, "asymmetry": 0.0, "Vzz_axis": "along c"}, "Pt1": {"Vzz_1e21_V_per_m2": null}, "Pt2": {"Vzz_1e21_V_per_m2": null}, "Te": {"Vzz_1e21_V_per_m2": -15.7, "asymmetry": 0.36}}}, "structure": {"cell": {"a": 7.957, "c": 21.814}, "sites": [["Fr", "6c", 0, 0, 0.2069], ["Pt", "3a", 0, 0, 0], ["Pt", "9e", 0.5, 0, 0], ["Te", "18h", 0.1621, 0.8379, 0.6064]], "relaxed_in": "r²SCAN+rVV10", "starting_structure": "a guess, made by putting other elements into another crystal's structure, with its cell estimated from like compounds, by learned potentials and a fit to DFT's volumes"}, "ground_state": {"method": "r²SCAN+rVV10", "program": "dft", "energy_above_hull_meV_per_atom": 0, "magnetic_order": "none"}, "notes_on_the_results": {"notes": ["In 10²¹ V/m², Vzz comes out as +8.03 (asymmetry 0.00) at Pt1 and +17.8 (asymmetry 0.35) at Pt2. That isn't given as a value, since it's what is left of large parts that cancel, on which our codes have disagreed."]}, "run_times": {"this_property": ["r²SCAN+rVV10 single point with electric field gradients (12 atoms, 100 k-points): 63 s on 4 vCPUs (Intel Xeon)."]}}